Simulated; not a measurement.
{"material": "amorphous Si₆₃Mg₃₇ oxynitride with 21% N", "family": "silicate, aluminate and oxynitride glasses", "design": {"Al": 0, "Mg": 37, "Sr": 0, "La": 0, "Y": 0, "Sc": 0, "Ta": 0, "Ti": 0, "nitrogen": 21}, "nominal_atomic_percent": {"Si": 25.45, "Mg": 14.95, "O": 47.08, "N": 12.52}, "method": "One small cell of this glass, which a learned potential quenched from the melt. r²SCAN in the DFT code relaxed the atoms without spin, in a cell whose volume the potential had set, and HSE06 was run on the result. A gap lies between a cell's highest filled and lowest empty levels at Γ, so tail and defect states count. The formation energy is from the elements' crystals and O₂ and N₂ molecules, with no correction. The quench is many orders of magnitude faster than any real melt's, and the glass has no hydrogen or pores, so a deposited film may be denser or lighter. This composition may crystallise, unmix or lose nitrogen when it is really melted.", "check_against_measurements": "None of these values has been checked against measurements.", "atoms_in_the_cell": {"Mg": 12, "N": 10, "O": 37, "Si": 20}, "shows_crystalline_order": false, "formation_energy_ev_per_atom": -2.466, "r2scan_gap_ev": 3.89, "hse06_gap_ev": 4.823, "relaxation": {"converged": true, "steps": 6, "energy_change_ev": -0.101, "largest_force_left_ev_per_angstrom": 0.025}, "structure_from_the_learned_potential": {"cubic_cell_side_angstrom": 9.95, "positions_angstrom": {"Mg": [[0.48, 3.941, 2.239], [4.551, 8.652, 6.598], [6.027, 8.267, 3.388], [7.97, 4.124, 9.701], [3.606, 1.865, 8.462], [5.248, 9.641, 9.673], [3.206, 5.205, 6.429], [9.8, 4.932, 4.944], [6.661, 3.641, 5.951], [7.43, 0.287, 1.577], [5.72, 5.46, 2.903], [3.65, 3.255, 1.049]], "N": [[7.66, 0.68, 7.105], [0.683, 8.422, 3.465], [9.26, 5.576, 8.955], [6.792, 3.117, 8.213], [1.2, 4.673, 6.554], [2.51, 1.961, 6.744], [8.59, 0.069, 4.951], [6.26, 3.826, 3.902], [0.995, 3.335, 8.646], [0.645, 9.861, 7.014]], "O": [[9.908, 8.331, 9.182], [3.941, 6.951, 9.884], [6.122, 1.597, 5.098], [2.295, 7.105, 1.82], [6.104, 5.57, 8.835], [8.817, 7.259, 4.879], [7.559, 7.492, 9.725], [9.742, 2.311, 6.324], [5.493, 9.694, 1.906], [7.107, 1.948, 2.588], [4.398, 1.943, 2.912], [1.307, 0.87, 4.499], [9.041, 3.653, 3.521], [5.438, 8.234, 8.37], [4.944, 4.388, 6.722], [5.903, 9.076, 5.246], [5.157, 0.864, 7.93], [0.902, 0.82, 9.6], [2.483, 8.792, 8.685], [1.862, 6.081, 8.801], [7.244, 7.172, 7.0], [6.978, 0.733, 9.736], [9.642, 6.9, 1.397], [6.356, 6.572, 4.449], [4.217, 3.605, 9.152], [8.051, 4.998, 5.835], [1.759, 2.853, 1.254], [0.86, 5.564, 3.335], [7.268, 4.576, 1.598], [9.241, 2.846, 0.736], [3.857, 1.122, 0.474], [3.542, 6.99, 7.089], [4.919, 7.158, 2.338], [7.9, 8.774, 2.798], [2.863, 9.277, 5.35], [3.955, 4.941, 1.857], [2.949, 9.703, 2.643]], "Si": [[6.683, 1.422, 8.298], [9.138, 7.024, 9.793], [4.128, 0.591, 1.97], [6.978, 0.255, 5.585], [3.003, 7.21, 8.599], [1.168, 2.984, 6.972], [0.959, 9.444, 8.648], [0.703, 2.401, 0.079], [0.729, 5.028, 8.264], [6.569, 7.101, 8.479], [5.827, 2.262, 3.638], [5.449, 4.171, 8.271], [8.986, 8.655, 3.992], [7.512, 6.488, 5.549], [3.748, 6.503, 1.484], [9.221, 0.754, 6.414], [1.961, 9.462, 3.873], [1.924, 0.591, 6.02], [7.611, 3.593, 2.823], [0.87, 6.962, 2.527]]}}, "structure_relaxed_by_dft": {"cubic_cell_side_angstrom": 9.95, "positions_angstrom": {"Mg": [[0.419, 3.913, 2.224], [4.608, 8.652, 6.622], [6.042, 8.27, 3.372], [7.986, 4.106, 9.703], [3.6, 1.883, 8.449], [5.275, 9.662, 9.683], [3.208, 5.204, 6.466], [9.785, 4.899, 4.941], [6.657, 3.662, 5.959], [7.461, 0.313, 1.58], [5.753, 5.476, 2.847], [3.64, 3.265, 1.05]], "N": [[7.651, 0.677, 7.117], [0.685, 8.406, 3.467], [9.261, 5.564, 8.945], [6.8, 3.129, 8.216], [1.196, 4.653, 6.54], [2.514, 1.955, 6.736], [8.588, 0.084, 4.95], [6.229, 3.85, 3.901], [1.026, 3.344, 8.654], [0.643, 9.841, 6.995]], "O": [[9.911, 8.339, 9.2], [3.928, 6.951, 9.87], [6.133, 1.621, 5.117], [2.288, 7.087, 1.813], [6.065, 5.582, 8.853], [8.807, 7.283, 4.895], [7.569, 7.483, 9.713], [9.732, 2.306, 6.355], [5.504, 9.702, 1.904], [7.085, 1.944, 2.608], [4.389, 1.936, 2.929], [1.301, 0.873, 4.489], [9.029, 3.596, 3.547], [5.466, 8.26, 8.395], [4.931, 4.375, 6.744], [5.91, 9.087, 5.233], [5.151, 0.87, 7.946], [0.922, 0.823, 9.586], [2.48, 8.795, 8.661], [1.87, 6.075, 8.765], [7.191, 7.145, 6.986], [6.983, 0.756, 9.744], [9.639, 6.873, 1.385], [6.351, 6.589, 4.431], [4.207, 3.61, 9.158], [8.049, 5.005, 5.811], [1.756, 2.862, 1.261], [0.832, 5.548, 3.323], [7.305, 4.562, 1.605], [9.25, 2.82, 0.725], [3.857, 1.126, 0.487], [3.56, 7.009, 7.084], [4.912, 7.178, 2.321], [7.921, 8.774, 2.795], [2.865, 9.288, 5.357], [3.981, 4.95, 1.837], [2.962, 9.683, 2.657]], "Si": [[6.675, 1.437, 8.305], [9.142, 7.015, 9.778], [4.138, 0.594, 1.982], [6.981, 0.267, 5.591], [2.994, 7.214, 8.587], [1.17, 2.974, 6.985], [0.958, 9.44, 8.635], [0.718, 2.4, 0.081], [0.728, 5.025, 8.25], [6.564, 7.095, 8.48], [5.812, 2.278, 3.659], [5.449, 4.169, 8.284], [8.989, 8.664, 4.01], [7.504, 6.49, 5.537], [3.753, 6.504, 1.47], [9.209, 0.743, 6.421], [1.951, 9.458, 3.872], [1.924, 0.589, 6.012], [7.594, 3.582, 2.849], [0.859, 6.943, 2.513]]}}, "run_times": ["a learned potential's quench at 7 K/ps in LAMMPS, 4 melts to a run, 4 runs (401 atoms): 3,602 to 3,686 s each on 4 vCPUs (Intel Xeon).", "a learned potential's quench of 6 small cells in LAMMPS (79 atoms): 233 s on 4 vCPUs (AMD EPYC).", "r²SCAN relaxation, 6 runs (79 to 82 atoms): 17 to 62 s each on 16 vCPUs (AMD EPYC, Intel Xeon).", "r²SCAN single point, 6 runs (79 to 82 atoms): 5 to 8 s each on 16 vCPUs (AMD EPYC).", "HSE06 single point, 6 runs (79 to 82 atoms): 13 to 15 s each on 16 vCPUs (AMD EPYC)."]}